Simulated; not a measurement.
{"formula": "RaMnH9", "space_group": "P6_3/mmc", "property": "orbital make-up of the electronic states", "method": {"name": "r²SCAN, with Löwdin's projections of the states", "program": "our DFT code", "known_error": "In our tests on 61 crystals, our DFT code and VASP agreed within 0.05 eV on a centre and 1 point on a share nine times in ten, but another choice of orbitals often changes a share by 10 to 60% of itself, and typically moves a centre by 0.1 eV, or by 0.3 for an early metal's d and 0.7 for a metal's p."}, "notes": ["Our DFT code projects the states on free atoms' orbitals, made orthogonal by Löwdin's method, and our own script averages over energy, so counts and shares are approximate.", "A shell's centre is the mean energy of the middle 80% of its filled states, over all its element's atoms, and its marks are the means around their 10% and 90% points. Its count includes its share of the bonds, so a formally empty shell has one too.", "Energies are from the valence-band top, and states are counted down to −12 eV. A shell may have gaps between its marks, so its centre is a mean and needn't be a level. Weight in a distant band can pull a mark far out, and the centre too.", "The shares of the highest filled and the lowest empty state are means over any states that are degenerate with them. Those within 0.3 eV can differ, since a flatter band nearby can outweigh that state.", "The rest of the states lies in shells that aren't named, such as most elements' outer s, or in no orbital, as between the atoms. Most metals' empty p shells aren't projected on, so their neighbours' counts and shares take in part of that weight.", "The empty d shell of Ra is projected on for the shares, and not for the counts.", "The d shell of Ra is wide enough to take in part of the neighbours' states, so its weight in the filled states can be too high.", "The values leave out spin–orbit coupling.", "The remaining notes are on the crystal's structure and ground state.", "Nearly all the compounds of Ra from which the hull is built are copies of like elements' compounds, so a missing competing phase is likelier than usual.", "The gap in r²SCAN is typically 20 to 30% too narrow, by our tests."], "structure": {"cell": {"a": 5.143, "c": 9.605}, "sites": [["Ra", "2a", 0, 0, 0], ["Mn", "2c", "1/3", "2/3", 0.25], ["H", "6h", 0.1644, 0.3288, 0.25], ["H", "12k", 0.4585, 0.917, 0.1394]], "relaxed_in": "r²SCAN", "starting_structure": "a guess, made by putting other elements into another crystal's structure, with its cell estimated from like compounds, by learned potentials and a fit to DFT's volumes"}, "values": {"filled_shells": {"Mn 3d": {"electrons_per_atom": 6.2, "centre_eV": -0.96, "lower_mark_eV": -1.7, "upper_mark_eV": -0.1}, "H 1s": {"electrons_per_atom": 1.2, "centre_eV": -2.0, "lower_mark_eV": -5.6, "upper_mark_eV": -0.6}}, "shares_within_0.3_eV_of_the_valence_band_top_percent": {"Mn 3d": 70, "H 1s": 27, "Ra 6d": 2, "the rest": 1}, "shares_within_0.3_eV_of_the_conduction_band_bottom_percent": {"Ra 6d": 43, "Mn 3d": 42, "H 1s": 13, "the rest": 2}, "shares_of_the_highest_filled_state_percent": {"Mn 3d": 74, "H 1s": 24, "Ra 6d": 1, "the rest": 1}, "shares_of_the_lowest_empty_state_percent": {"Mn 3d": 47, "Ra 6d": 41, "H 1s": 11, "the rest": 2}}, "ground_state": {"method": "r²SCAN", "program": "our DFT code", "energy_above_hull_meV_per_atom": 0, "magnetic_order": "none"}, "run_times": {"this_property": ["Our DFT code, r²SCAN single point with density of states, 2 runs (22 atoms, 108 k-points, 1,014-point k-mesh for the density of states): 17 to 19 s each on 16 vCPUs (Intel Xeon).", "Of these, the runs added for the analysis of the shells (methods run: r²SCAN) used 4.5 vCPU-minutes.", "Of these, the runs added for the analysis of the band edges (methods run: r²SCAN) used 5.1 vCPU-minutes.", "A calculation may also rest on runs that weren't added for it."]}}